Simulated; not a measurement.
{"material": "C2/m NbSb₂(20-1) on F-43m BN(110)", "family": "metals on semiconductors and insulators", "design": {"substrate": "BN F-43m", "film": "NbSb2", "fit": 1}, "method": "One abrupt interface between two stoichiometric slabs in vacuum, at 0 K, with the film strained to the substrate. Indices are on the axes of each space group's standard setting. Each crystal was relaxed beforehand in r²SCAN+rVV10 in VASP. The learned potential PET-MAD ranked its faces and endings, and with D3 chose the arrangement, and but for magnetic metals and some other magnets set the film's thinning and inner displacements and each slab's far face, which DFT holds as they are. r²SCAN+rVV10 in our DFT code (PAW, 480 eV, dipole correction) relaxed up to 6 Å on each side of the interface, and the same atoms of each slab alone, for up to three pairs of endings. The values are those of the pair with the highest work of separation less the cost of its two cuts, which is the potential's less what the bare slabs gain in DFT. Band edges are those of the unstrained bulk crystals in HSE06, plus any spin–orbit shift from r²SCAN in VASP, lined up by the atoms' potentials in each slab's middle, and followed to the interface along any field there.", "check_against_measurements": {"summary": "The barriers were compared with published measurements on 249 pairs, whatever face was measured and with a pair's two barriers related by its measured gap, and were 0.45 eV off for electrons and 0.53 for holes (root mean square), with the largest misses on wide gaps. Their differences between two substrates under one metal beat predicting none, though for electrons only narrowly without the gaps of over 5 eV, but those between two metals on one substrate didn't: they were 0.44 eV off against 0.38, though 70% of those measured at 0.2 eV or more had the right sign. The works were compared with those of 62 pairs, mostly from liquid drops on ceramics or glass and then raised by 28% (the median by which the solid metals' calculated surface energies exceed their liquids' measured surface tensions), and were 0.76 J/m² too high on average, most of all on nitrides, SiC and diamond, and their differences were worse than predicting none (1.04 against 0.54 J/m²). The dipole is unchecked. Where two metals' barriers were calculated to differ by 0.65 eV or more, the measured difference was typically a third of that, so a ranking of metals is the calculation's, and may not hold in real contacts. The 25 electron barriers that were calculated at 0.6 eV or less, with 1.5 eV or more for holes, were 0.5 eV too low on average. About a fifth of the library was added after this comparison: most of its magnets, ordered alloys and semimetals, every crystal of over 24 atoms, and those with Pr, Nd or a noble gas. Eleven electron barriers with those metals, seven of them Cr's, were then 0.77 eV off, or 0.43 without Cr on BN, which was 2.2 eV too low. Three more were stopped unfinished.", "properties": {"electron barrier": {"bar": "missed, with an error in a change of substrate of 0.63 eV, against a bar of 0.40 and 1.31 for predicting no change", "least_change_taken_as_resolved": "0.65 eV"}, "hole barrier": {"bar": "missed, with an error in a change of substrate of 0.80 eV, against a bar of 0.40 and 1.71 for predicting no change", "least_change_taken_as_resolved": "0.8 eV"}}, "failed": {"a barrier's change between two metals on one substrate": "an error of 0.44 eV, against a bar of 0.40 and 0.38 for predicting no change", "work of separation": "an error in a change of 1.04 J/m², against a bar of 0.45 and 0.54 for predicting no change"}}, "known_limit": "Against measurements of liquid metals on crystals with a gap, this method's works of separation did worse than predicting no change. They are those of ideal, clean faces, and can be many times the measured ones, above all on diamond, SiC and nitrides. Our DFT code often warns that a k-mesh, which is shifted off Γ, lacks the crystal's symmetry. For 107 bulk crystals with that warning, the HSE06 gaps were within 0.1 eV of VASP's. Its effect on the slabs is untested.", "warnings": ["Nothing tests how far the two crystals would react in time, or whether this interface could be grown. Other faces, endings or oxygen contents can give very different values."], "caution": "Some of these results are doubtful; see the notes after them.", "substrate": {"formula": "BN", "space_group": "F-43m", "lattice_lengths_A": [3.611, 3.611, 3.611], "face": "(110)", "cells_in_the_ending": 1, "outer_planes_before_relaxing": "BN, BN at 1.3 Å, BN at 2.6 Å", "on_the_relaxed_bare_face": "each element's outermost atom lies at a depth of 0.0 Å for N and 0.2 Å for B", "hse06_gap_eV": 5.79, "r2scan_rvv10_gap_without_spin_orbit_coupling_eV": 4.96, "spin_orbit_coupling_included": false, "bare_ionisation_energy_eV": 7.96, "bare_electron_affinity_eV": 2.17}, "film": {"formula": "NbSb2", "space_group": "C2/m", "lattice_lengths_A": [10.262, 3.658, 8.371], "face": "(20-1)", "cells_in_the_ending": 1, "outer_planes_before_relaxing": "Sb, Sb at 0.3 Å, Nb at 1.0 Å, Nb at 2.1 Å", "on_the_relaxed_bare_face": "each element's outermost atom lies at a depth of 0.0 Å for Sb and 1.0 Å for Nb", "note": "The lattice lengths are the unstrained crystal's, and the bare levels the strained film's.", "bare_work_function_eV": 4.8}, "fit": "3 cells of NbSb₂(20-1) on 9 of BN(110), with [112] along [1-10], in 83.0 Å² and 252 atoms; the film is strained by +2.5% and +1.0% in the plane and −0.8% along its normal", "values": {"electron_barrier_eV": 2.93, "hole_barrier_eV": 2.86, "work_of_separation_J_per_m2": 0.45, "shortest_distance_across_A": 2.55, "interface_dipole_eV": -0.29}, "standard_errors": {}, "definitions": {"electron_barrier_eV": "The substrate's conduction edge less the Fermi level.", "hole_barrier_eV": "The Fermi level less the substrate's valence edge.", "work_of_separation_J_per_m2": "The energy to part the interface into two relaxed slabs, with the film still strained.", "shortest_distance_across_A": "The shortest distance between an atom of the substrate and one of the film.", "interface_dipole_eV": "How far joining raises the film's levels against the substrate's, from where a common vacuum level puts them."}, "search": ["the learned potential PET-MAD, with D3's dispersion, relaxed 32 placings, and has a work of separation of 0.55 J/m² for this one", "BN ends, before relaxing and in one cell of its face, in BN, BN at 1.3 Å, BN at 2.6 Å", "NbSb₂ ends, before relaxing and in one cell of its face, in Sb, Sb at 0.3 Å, Nb at 1.0 Å, Nb at 2.1 Å"], "other_endings": [], "bonding": "shortest distance across 2.55 Å (Sb–B, the film's atom first); contacts within 1.17 times their covalent radii and 0.7 Å of both atoms' shortest: Sb–B 1.2 per nm² at 2.55 Å", "structure": {"cell_A": [[-7.659, 0.0, 0.0], [-2.553, -10.832, 0.0], [0.0, 0.0, 43.2]], "symbols": "B N B N B N B N B N B N B N B N B N B N B N B N B N B N B N B N B N B N B N B N B N B N B N B N B N B N B N B N B N B N B N B N B N B N B N B N B N B N B N B N B N B N B N B N B N B N B N B N B N B N B N B N B N B N B N B N B N B N B N B N B N B N B N B N B N B N B N B N B N B N B N B N B N B N B N B N B N B N B N B N B N B N B N B N B N B N B N B N B N B N B N B N B N B N B N B N B N B N B N Sb Sb Nb Nb Sb Sb Sb Sb Nb Nb Sb Sb Sb Sb Nb Nb Sb Sb Sb Sb Nb Nb Sb Sb Sb Sb Nb Nb Sb Sb Sb Sb Nb Nb Sb Sb Sb Sb Nb Nb Sb Sb Sb Sb Nb Nb Sb Sb Sb Sb Nb Nb Sb Sb", "substrate_atoms": 198, "positions_from_the_learned_potential_A": [[-7.66, -3.8, 7.7], [-6.38, -4.46, 7.48], [-6.38, -5.42, 8.7], [-7.66, -6.3, 8.72], [-7.66, -7.22, 10.05], [-6.38, -4.51, 10.03], [-6.38, -5.42, 11.3], [-7.66, -6.32, 11.3], [-7.66, -3.61, 12.57], [-6.38, -4.51, 12.57], [-6.38, -5.42, 13.85], [-7.66, -6.32, 13.85], [-7.66, -7.22, 15.13], [-6.38, -4.51, 15.13], [-6.38, -5.42, 16.4], [-7.66, -6.32, 16.4], [-7.66, -7.22, 17.67], [-6.38, -4.51, 17.67], [-6.39, -5.42, 18.98], [-7.66, -6.29, 18.99], [-7.67, -7.35, 20.12], [-6.37, -4.47, 20.21], [-7.66, -0.19, 7.7], [-6.38, -0.85, 7.48], [-6.38, -1.81, 8.7], [-7.66, -2.69, 8.72], [-7.66, -3.61, 10.05], [-6.38, -0.9, 10.03], [-6.38, -1.81, 11.3], [-7.66, -2.71, 11.3], [-7.66, -0.0, 12.57], [-6.38, -0.9, 12.57], [-6.38, -1.81, 13.85], [-7.66, -2.71, 13.85], [-7.66, -3.61, 15.13], [-6.38, -0.9, 15.13], [-6.38, -1.81, 16.4], [-7.66, -2.71, 16.4], [-7.66, -3.61, 17.66], [-6.38, -0.9, 17.67], [-6.39, -1.81, 18.97], [-7.66, -2.68, 18.99], [-7.65, -3.74, 20.1], [-6.38, -0.85, 20.2], [-5.11, -3.8, 7.7], [-3.83, -4.46, 7.48], [-3.83, -5.42, 8.7], [-5.11, -6.3, 8.72], [-5.11, -7.22, 10.05], [-3.83, -4.51, 10.03], [-3.83, -5.42, 11.3], [-5.11, -6.32, 11.3], [-5.11, -3.61, 12.57], [-3.83, -4.51, 12.57], [-3.83, -5.42, 13.85], [-5.11, -6.32, 13.85], [-5.11, -7.22, 15.13], [-3.83, -4.51, 15.13], [-3.83, -5.42, 16.4], [-5.11, -6.32, 16.4], [-5.1, -7.22, 17.65], [-3.83, -4.51, 17.67], [-3.84, -5.42, 18.97], [-5.11, -6.3, 18.98], [-5.1, -7.4, 20.0], [-3.84, -4.45, 20.21], [-5.11, -0.19, 7.7], [-3.83, -0.85, 7.48], [-3.83, -1.81, 8.7], [-5.11, -2.69, 8.72], [-5.11, -3.61, 10.05], [-3.83, -0.9, 10.03], [-3.83, -1.81, 11.3], [-5.11, -2.71, 11.3], [-5.11, -0.0, 12.57], [-3.83, -0.9, 12.57], [-3.83, -1.81, 13.85], [-5.11, -2.71, 13.85], [-5.11, -3.61, 15.13], [-3.83, -0.9, 15.13], [-3.83, -1.81, 16.4], [-5.11, -2.71, 16.4], [-5.11, -3.62, 17.64], [-3.83, -0.9, 17.68], [-3.83, -1.81, 18.97], [-5.11, -2.68, 18.98], [-5.12, -3.8, 19.98], [-3.83, -0.84, 20.22], [-7.66, -7.41, 7.7], [-6.38, -8.07, 7.48], [-6.38, -9.03, 8.7], [-7.66, -9.91, 8.72], [-5.11, -0.0, 10.05], [-6.38, -8.13, 10.03], [-6.38, -9.03, 11.3], [-7.66, -9.93, 11.3], [-7.66, -7.22, 12.57], [-6.38, -8.12, 12.57], [-6.38, -9.03, 13.85], [-7.66, -9.93, 13.85], [-5.11, 0.0, 15.13], [-6.38, -8.12, 15.13], [-6.38, -9.03, 16.4], [-7.66, -9.93, 16.4], [-5.11, -0.0, 17.65], [-6.38, -8.12, 17.68], [-6.39, -9.02, 18.98], [-7.66, -9.9, 18.98], [-5.12, -0.17, 19.99], [-6.37, -8.07, 20.23], [-2.55, -3.8, 7.7], [-1.28, -4.46, 7.48], [-8.94, -5.42, 8.7], [-2.55, -6.3, 8.72], [-2.55, -7.22, 10.05], [-1.28, -4.51, 10.03], [-8.94, -5.42, 11.3], [-2.55, -6.32, 11.3], [-2.55, -3.61, 12.57], [-1.28, -4.51, 12.57], [-8.94, -5.42, 13.85], [-2.55, -6.32, 13.85], [-2.55, -7.22, 15.13], [-1.28, -4.51, 15.13], [-1.28, -5.42, 16.4], [-2.55, -6.32, 16.4], [-2.55, -7.22, 17.65], [-1.28, -4.51, 17.68], [-8.93, -5.41, 18.99], [-2.55, -6.29, 18.98], [-2.55, -7.41, 19.99], [-1.29, -4.44, 20.22], [-2.55, -0.19, 7.7], [-1.28, -0.85, 7.48], [-1.28, -1.81, 8.7], [-2.55, -2.69, 8.72], [-2.55, -3.61, 10.05], [-1.28, -0.9, 10.03], [-1.28, -1.81, 11.3], [-2.55, -2.71, 11.3], [-2.55, -0.0, 12.57], [-1.28, -0.9, 12.57], [-1.28, -1.81, 13.85], [-2.55, -2.71, 13.85], [-2.55, -3.61, 15.13], [-1.28, -0.9, 15.13], [-1.28, -1.81, 16.4], [-2.55, -2.71, 16.4], [-2.55, -3.62, 17.65], [-1.28, -0.9, 17.69], [-1.28, -1.81, 18.99], [-2.55, -2.68, 18.98], [-2.55, -3.79, 19.99], [-1.28, -0.83, 20.24], [-5.11, -7.41, 7.7], [-3.83, -8.07, 7.48], [-3.83, -9.03, 8.7], [-5.11, -9.91, 8.72], [-2.55, -0.0, 10.05], [-3.83, -8.13, 10.03], [-3.83, -9.03, 11.3], [-5.11, -9.93, 11.3], [-5.11, -7.22, 12.57], [-3.83, -8.12, 12.57], [-3.83, -9.03, 13.85], [-5.11, -9.93, 13.85], [-2.55, 0.0, 15.13], [-3.83, -8.12, 15.13], [-3.83, -9.03, 16.4], [-5.11, -9.93, 16.4], [-2.55, -0.01, 17.65], [-3.82, -8.13, 17.67], [-3.83, -9.03, 18.97], [-5.11, -9.9, 18.98], [-2.55, -0.17, 20.0], [-3.82, -8.06, 20.22], [-2.55, -7.41, 7.7], [-8.94, -8.07, 7.48], [-8.94, -9.03, 8.7], [-2.55, -9.91, 8.72], [-7.66, -0.0, 10.05], [-8.94, -8.13, 10.03], [-8.94, -9.03, 11.3], [-2.55, -9.93, 11.3], [-2.55, -7.22, 12.57], [-8.94, -8.12, 12.57], [-8.94, -9.03, 13.85], [-2.55, -9.93, 13.85], [-7.66, 0.0, 15.13], [-8.94, -8.12, 15.13], [-8.94, -9.03, 16.4], [-2.55, -9.93, 16.4], [-2.56, -10.83, 17.65], [-8.93, -8.12, 17.67], [-8.93, -9.02, 18.97], [-2.55, -9.91, 18.98], [-7.66, -0.17, 20.01], [-8.94, -8.08, 20.18], [-8.78, -9.99, 35.72], [-2.24, -0.14, 35.49], [-4.7, -1.44, 34.69], [-7.6, -0.72, 33.62], [-2.41, -2.03, 33.08], [-7.68, -10.25, 32.69], [-7.42, -0.78, 30.72], [-3.33, -1.78, 30.4], [-7.5, -10.31, 29.77], [-1.05, -2.36, 28.64], [-2.67, -0.06, 28.01], [-6.24, -1.06, 27.69], [-0.86, -2.41, 25.73], [-6.14, -10.67, 25.35], [-6.06, -1.15, 24.72], [-1.32, -0.4, 23.68], [-3.75, -1.77, 22.94], [-9.17, -9.86, 22.79], [-7.08, -2.77, 35.72], [-3.09, -3.75, 35.49], [-5.55, -5.05, 34.69], [-8.45, -4.33, 33.62], [-3.26, -5.64, 33.08], [-5.98, -3.03, 32.69], [-8.27, -4.39, 30.72], [-4.18, -5.39, 30.4], [-5.8, -3.08, 29.77], [-1.9, -5.97, 28.64], [-3.52, -3.67, 28.01], [-7.09, -4.67, 27.69], [-1.7, -6.04, 25.74], [-4.43, -3.43, 25.35], [-6.91, -4.72, 24.75], [-2.13, -4.03, 23.74], [-4.58, -5.35, 22.98], [-7.47, -2.7, 22.69], [-7.93, -6.38, 35.72], [-3.94, -7.36, 35.49], [-6.4, -8.67, 34.69], [-9.3, -7.94, 33.62], [-4.11, -9.25, 33.08], [-6.83, -6.64, 32.69], [-9.12, -8.0, 30.72], [-5.03, -9.0, 30.4], [-6.65, -6.7, 29.77], [-2.75, -9.58, 28.64], [-4.37, -7.28, 28.01], [-7.94, -8.28, 27.69], [-2.59, -9.65, 25.73], [-5.3, -7.02, 25.35], [-7.76, -8.35, 24.77], [-3.0, -7.6, 23.73], [-5.49, -8.94, 22.99], [-8.22, -6.32, 22.68]], "relaxed_positions_A": [[-7.66, -3.8, 7.7], [-6.38, -4.46, 7.48], [-6.38, -5.42, 8.7], [-7.66, -6.3, 8.72], [-7.66, -7.22, 10.05], [-6.38, -4.51, 10.03], [-6.38, -5.42, 11.3], [-7.66, -6.32, 11.3], [-7.66, -3.61, 12.57], [-6.38, -4.51, 12.57], [-6.38, -5.42, 13.85], [-7.66, -6.32, 13.85], [-7.66, -7.22, 15.13], [-6.38, -4.51, 15.13], [-6.38, -5.42, 16.4], [-7.66, -6.32, 16.4], [-7.66, -7.22, 17.69], [-6.38, -4.52, 17.68], [-6.39, -5.43, 19.01], [-7.66, -6.31, 19.01], [-7.68, -7.34, 20.2], [-6.35, -4.48, 20.21], [-7.66, -0.19, 7.7], [-6.38, -0.85, 7.48], [-6.38, -1.81, 8.7], [-7.66, -2.69, 8.72], [-7.66, -3.61, 10.05], [-6.38, -0.9, 10.03], [-6.38, -1.81, 11.3], [-7.66, -2.71, 11.3], [-7.66, 0.0, 12.57], [-6.38, -0.9, 12.57], [-6.38, -1.81, 13.85], [-7.66, -2.71, 13.85], [-7.66, -3.61, 15.13], [-6.38, -0.9, 15.13], [-6.38, -1.81, 16.4], [-7.66, -2.71, 16.4], [-7.66, -3.61, 17.69], [-6.38, -0.91, 17.67], [-6.39, -1.83, 18.99], [-7.66, -2.69, 19.0], [-7.64, -3.72, 20.2], [-6.38, -0.86, 20.19], [-5.11, -3.8, 7.7], [-3.83, -4.46, 7.48], [-3.83, -5.42, 8.7], [-5.11, -6.3, 8.72], [-5.11, -7.22, 10.05], [-3.83, -4.51, 10.03], [-3.83, -5.42, 11.3], [-5.11, -6.32, 11.3], [-5.11, -3.61, 12.57], [-3.83, -4.51, 12.57], [-3.83, -5.42, 13.85], [-5.11, -6.32, 13.85], [-5.11, -7.22, 15.13], [-3.83, -4.51, 15.13], [-3.83, -5.42, 16.4], [-5.11, -6.32, 16.4], [-5.11, -7.23, 17.66], [-3.83, -4.52, 17.67], [-3.82, -5.44, 18.99], [-5.1, -6.31, 18.98], [-5.11, -7.4, 20.03], [-3.83, -4.47, 20.2], [-5.11, -0.19, 7.7], [-3.83, -0.85, 7.48], [-3.83, -1.81, 8.7], [-5.11, -2.69, 8.72], [-5.11, -3.61, 10.05], [-3.83, -0.9, 10.03], [-3.83, -1.81, 11.3], [-5.11, -2.71, 11.3], [-5.11, 0.0, 12.57], [-3.83, -0.9, 12.57], [-3.83, -1.81, 13.85], [-5.11, -2.71, 13.85], [-5.11, -3.61, 15.13], [-3.83, -0.9, 15.13], [-3.83, -1.81, 16.4], [-5.11, -2.71, 16.4], [-5.11, -3.62, 17.66], [-3.83, -0.91, 17.68], [-3.83, -1.82, 18.99], [-5.1, -2.7, 18.97], [-5.1, -3.8, 20.0], [-3.83, -0.84, 20.21], [-7.66, -7.41, 7.7], [-6.38, -8.07, 7.48], [-6.38, -9.03, 8.7], [-7.66, -9.91, 8.72], [-5.11, -0.0, 10.05], [-6.38, -8.13, 10.03], [-6.38, -9.03, 11.3], [-7.66, -9.93, 11.3], [-7.66, -7.22, 12.57], [-6.38, -8.12, 12.57], [-6.38, -9.03, 13.85], [-7.66, -9.93, 13.85], [-5.11, 0.0, 15.13], [-6.38, -8.12, 15.13], [-6.38, -9.03, 16.4], [-7.66, -9.93, 16.4], [-5.11, -0.01, 17.66], [-6.38, -8.12, 17.68], [-6.39, -9.02, 19.01], [-7.66, -9.91, 18.98], [-5.11, -0.18, 19.99], [-6.37, -8.08, 20.24], [-2.55, -3.8, 7.7], [-1.28, -4.46, 7.48], [-8.94, -5.42, 8.7], [-2.55, -6.3, 8.72], [-2.55, -7.22, 10.05], [-1.28, -4.51, 10.03], [-8.94, -5.42, 11.3], [-2.55, -6.32, 11.3], [-2.55, -3.61, 12.57], [-1.28, -4.51, 12.57], [-8.94, -5.42, 13.85], [-2.55, -6.32, 13.85], [-2.55, -7.22, 15.13], [-1.28, -4.51, 15.13], [-1.28, -5.42, 16.4], [-2.55, -6.32, 16.4], [-2.55, -7.23, 17.66], [-1.27, -4.51, 17.68], [-8.93, -5.42, 19.02], [-2.55, -6.31, 18.98], [-2.55, -7.42, 20.01], [-1.29, -4.46, 20.23], [-2.55, -0.19, 7.7], [-1.28, -0.85, 7.48], [-1.28, -1.81, 8.7], [-2.55, -2.69, 8.72], [-2.55, -3.61, 10.05], [-1.28, -0.9, 10.03], [-1.28, -1.81, 11.3], [-2.55, -2.71, 11.3], [-2.55, 0.0, 12.57], [-1.28, -0.9, 12.57], [-1.28, -1.81, 13.85], [-2.55, -2.71, 13.85], [-2.55, -3.61, 15.13], [-1.28, -0.9, 15.13], [-1.28, -1.81, 16.4], [-2.55, -2.71, 16.4], [-2.55, -3.62, 17.66], [-1.28, -0.91, 17.68], [-1.27, -1.82, 19.01], [-2.55, -2.69, 18.99], [-2.54, -3.8, 20.01], [-1.28, -0.83, 20.25], [-5.11, -7.41, 7.7], [-3.83, -8.07, 7.48], [-3.83, -9.03, 8.7], [-5.11, -9.91, 8.72], [-2.55, -0.0, 10.05], [-3.83, -8.13, 10.03], [-3.83, -9.03, 11.3], [-5.11, -9.93, 11.3], [-5.11, -7.22, 12.57], [-3.83, -8.12, 12.57], [-3.83, -9.03, 13.85], [-5.11, -9.93, 13.85], [-2.55, 0.0, 15.13], [-3.83, -8.12, 15.13], [-3.83, -9.03, 16.4], [-5.11, -9.93, 16.4], [-2.56, -0.01, 17.66], [-3.83, -8.13, 17.67], [-3.83, -9.04, 18.99], [-5.11, -9.91, 18.98], [-2.55, -0.16, 20.02], [-3.83, -8.08, 20.23], [-2.55, -7.41, 7.7], [-8.94, -8.07, 7.48], [-8.94, -9.03, 8.7], [-2.55, -9.91, 8.72], [-7.66, -0.0, 10.05], [-8.94, -8.13, 10.03], [-8.94, -9.03, 11.3], [-2.55, -9.93, 11.3], [-2.55, -7.22, 12.57], [-8.94, -8.12, 12.57], [-8.94, -9.03, 13.85], [-2.55, -9.93, 13.85], [-7.66, 0.0, 15.13], [-8.94, -8.12, 15.13], [-8.94, -9.03, 16.4], [-2.55, -9.93, 16.4], [-2.55, -10.84, 17.66], [-8.93, -8.13, 17.67], [-8.94, -9.03, 18.99], [-2.56, -9.92, 18.98], [-7.65, -0.16, 20.03], [-8.95, -8.11, 20.19], [-8.9, -10.18, 35.68], [-2.36, -0.33, 35.46], [-4.82, -1.63, 34.65], [-7.72, -0.91, 33.59], [-2.53, -2.22, 33.04], [-7.8, -10.44, 32.65], [-7.54, -0.97, 30.69], [-3.45, -1.97, 30.36], [-7.62, -10.5, 29.74], [-1.17, -2.55, 28.61], [-2.79, -0.25, 27.98], [-6.36, -1.25, 27.66], [-0.97, -2.63, 25.67], [-6.26, -10.86, 25.25], [-6.2, -1.33, 24.67], [-1.41, -0.62, 23.6], [-3.86, -1.99, 22.87], [-9.25, -10.07, 22.74], [-7.2, -2.96, 35.68], [-3.21, -3.94, 35.46], [-5.67, -5.24, 34.65], [-8.57, -4.52, 33.59], [-3.38, -5.83, 33.04], [-6.1, -3.22, 32.65], [-8.39, -4.58, 30.69], [-4.3, -5.58, 30.36], [-5.92, -3.27, 29.74], [-2.02, -6.16, 28.61], [-3.64, -3.86, 27.98], [-7.21, -4.86, 27.66], [-1.8, -6.24, 25.67], [-4.54, -3.63, 25.26], [-7.04, -4.91, 24.68], [-2.23, -4.22, 23.65], [-4.71, -5.55, 22.86], [-7.55, -2.89, 22.61], [-8.05, -6.57, 35.68], [-4.06, -7.55, 35.46], [-6.52, -8.85, 34.65], [-9.42, -8.13, 33.59], [-4.23, -9.44, 33.04], [-6.95, -6.83, 32.65], [-9.24, -8.19, 30.69], [-5.15, -9.19, 30.36], [-6.77, -6.88, 29.74], [-2.87, -9.77, 28.61], [-4.49, -7.47, 27.98], [-8.06, -8.47, 27.66], [-2.67, -9.85, 25.65], [-5.38, -7.21, 25.25], [-7.88, -8.52, 24.69], [-3.09, -7.79, 23.6], [-5.58, -9.16, 22.89], [-8.26, -6.5, 22.6]], "largest_force_eV_per_A": 0.198}, "notes_on_the_results": {"warnings": ["NbSb₂ has few states at its Fermi level, which its faces, strain or doping can therefore move, and it's calculated without spin–orbit coupling."]}, "run_times": ["structure search with the learned potential PET-MAD and D3 (252 atoms): 799 s on 16 vCPUs (AMD EPYC).", "r²SCAN+rVV10 potentials and edges of a bulk crystal in our DFT code (2 atoms): 5 s on 16 vCPUs (AMD EPYC).", "HSE06 band edges of a bulk crystal in our DFT code (2 atoms): 6 s on 16 vCPUs (AMD EPYC).", "r²SCAN+rVV10 relaxation of a slab in our DFT code, 4 runs (54 to 252 atoms): 96 to 1,854 s each on 16 vCPUs (AMD EPYC, Intel Xeon).", "r²SCAN+rVV10 single point of a slab in our DFT code (252 atoms): 533 s on 60 vCPUs (Intel Xeon).", "r²SCAN+rVV10 single point of a slab in our DFT code, 2 runs (54 to 198 atoms): 166 to 640 s each on 16 vCPUs (Intel Xeon)."]}